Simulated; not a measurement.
{"film": "amorphous In–Ga–Zn oxide (In:Ga:Zn = 2:3:1)", "defect": "one F in place of an O", "series": "F atoms in place of O in amorphous In–Ga–Zn oxide (In:Ga:Zn = 2:3:1), from site to site", "method": "Plane-wave PAW DFT in our DFT code, at the one k-point (¼, ¼, ¼) and at the film's own fixed lattice. r²SCAN found the structures, with the middle of a smooth cutoff at 330 eV in the searches and then at 540 eV. HSE06, DD-PBE0 and HISS are single points at those structures, at 510 eV. DD-PBE0 has 1/ε∞ = 0.282 of exact exchange, by the film's calculated ε∞, and HISS is a double range-separated hybrid. An even number of electrons was relaxed without spin, and then tested for a lower magnetic state in r²SCAN, but not in the hybrids. \"HSE06, relaxed\" is no single point, but has each structure converged again in HSE06. At each charge DFT relaxed starting structures about the site. Where a first round of those gave a form of the wanted sort, with an even number of electrons, a learned potential proposed more. The lowest form of that sort was taken, which needn't be the lowest in the cell. Where hops were searched, it then settled, step by step, into any lower minimum that it reaches with its charge kept, either over less than 0.2 eV or, if that minimum is no hop away, by a way no higher than its lowest hop. The film wasn't annealed about it. At +1 it's the ion F⁻ at the chosen O's site, or within 2.5 Å of it. At −1, r²SCAN searched for a form that traps two further electrons on metals, of which one lies within 4.2 Å of that site or of the ion. Where there is none, or the level (+1/−1) lies over the conduction edge, it's a shallow donor as far as this search shows, and any such trap is at most metastable. Its starts had the ion at or beside its site, so that form and level are for an ion that has had no time to diffuse away. Parting into a neutral vacancy and a distant ion is often lower, and is estimated apart, where both were calculated. That adds the vacancy's formation energy to that of the added ion that is its cell's lowest in r²SCAN, with no interaction or barrier. Charge 0 wasn't searched, since all three traps of one electron that we tested gave it to the band in a larger cell. A hop moves the defect by over 1.5 Å, or changes which anions are bonded to each other. It keeps its charge all the way, and in r²SCAN has a barrier back of at least 0.15 eV. Ways on which the charge leaves for a band weren't aimed at, and don't count. A move of under 2.5 Å counts only if the ion both loses a metal and gains one. Changing places with an O was hardly searched. A hop may only cross the void that it's in, and leaving that can take several times as much, so the lowest doesn't show how mobile it is. Its hops were aimed at places between the film's atoms. Most leave its own site vacant, though an O may move in. Those by way of a second vacancy, which may be far lower, weren't searched. A hop's barrier is r²SCAN's highest saddle over the start, with no zero-point energy or correction for images. Where it has several, those within 0.1 eV of that one were tested too, and some lower ones, as where its prefactor is large. Its rate adds the waiting time over any of them that lengthens the wait by a quarter or more in some method. An untested one may still be the slowest. A rate is along that one way, and counts no time in any minimum but the start. A hop's end may fall further. A single hop may be undone, so these aren't the activation energies of diffusion. Climbing-image nudged elastic bands (NEBs) ran towards the likeliest neighbouring minima. A saddle was sought at each hump, and any that converged was relaxed down both sides, until saddles, or NEBs with no hump, joined the two ends, or a few rounds had run. The lowest hops found are given, with each sort of end in turn. Rates are from harmonic transition-state theory with quantum modes and no thermal expansion, times Skodje and Truhlar's tunnelling factor for a parabolic barrier. A prefactor is one saddle's rate divided by exp(−barrier/kT), so it includes the zero-point energy, which the barrier leaves out. Every method's rate has r²SCAN's prefactor, in which any other mode within 15 cm⁻¹ of zero counts as 15. The modes are the whole cell's, at the lower cutoff. Structures and charges are r²SCAN's. A way that was still unjoined after a few rounds of NEBs was dropped, unless those put it under every joined hop, in which case more were run. In, Ga and Zn count as bonded to O, F or N within 2.65, 2.35 and 2.5 Å, and to Cl within 0.35 more. Two anions are bonded within 2.1 Å, or 2.3 with Cl. A metal's count of O leaves out an added O₂. Its bond to O is broken or made if it passes that length by 0.15 Å on both sides.", "film's_making": "The film is modelled by 8 cubic, periodic and stoichiometric cells of 174 atoms, with no surface and no hydrogen of their own. A learned potential cooled each from a melt, at 10 K/ps from 1,900 to 700 K, at no pressure. r²SCAN relaxed the cells to zero pressure, though a cube keeps a shear stress of about 1 GPa, and aged them: it put a vacancy (neutral, and +2) or a proton at each O, or a hydride beside each metal atom, relaxed, undid that and relaxed again, and kept any form that was over 0.04 eV lower with no O–O or metal–metal bond. A wider search can still find lower ones. A sputtered or ALD film isn't made so, and its structure may differ.", "known_errors": "At 14 sites of seven such defects in two compositions, r²SCAN's search was repeated with about twice the starts and paths. Two, of F and Cl in an O's place, found lower starts and hadn't ended. Of the others' 14 lowest barriers, eight stayed within 0.05 eV, and six fell, by 3 to 23%, so a lower hop is often missed. Converged again in cells four times as large, in r²SCAN at the lower cutoff, 13 barriers moved by 0.06 eV (root mean square; 4% of their mean), and one of them by about 20%. Another, which moves 26 atoms, didn't converge there. At the same structures, 94 r²SCAN barriers, none of them O₂'s, differed in VASP by 0.05 eV (root mean square; 4% of their mean), and the oxide ion's by 9%. Against the RPA at the same structures, 131 barriers of F, Cl, N₂ and the oxide ion differed by 8% in r²SCAN, 4% in HSE06, 5% in DD-PBE0 and 14% in HISS (root mean squares, over their mean of 1.3 eV). These defects' prefactors weren't tested, and nor was the harmonic approximation.", "lab_check": "We know of no measured barrier or rate that is surely this defect's, so these values are unchecked.", "cell": {"atoms": "In24 Ga36 Zn12 O102", "side_Å": 13.03, "film's_density_g/cm³": 5.81}, "site": "cell 1, site 162 (InGa2), an O that was chosen at random, apart from its cell's others, though its defect then led to a lower form of the cell", "charges": [{"charge": "+1", "start": {"it_is": "a fluoride ion", "its_anions": [{"atom": "F", "its_metals_(and_how_many_O_each_has)": "Ga at 2.06 Å (4 O), In at 2.18 Å (5 O)", "Bader_charge_e": -0.81}]}, "search": "18 relaxations at neighbouring places, 13 NEBs and 14 saddles, some of which may be the same", "hops": [{"hop": "F moves to another place", "its_move_Å": 3.22, "its_metals": {"kept": "none", "lost": "InGa", "gained": "InGa"}, "from_its_site_at_the_start_and_the_end_Å": [0.1, 3.2], "an_O_ends_within_1_Å_of_where_it_was": false, "saddles_on_the_way": 1, "film's_change": {"furthest_move": "F by 3.22 Å", "move_over_0.5_Å": "1 F, 2 O and 1 In", "bonds_broken": "1 In–O and 1 Ga–O", "bonds_made": "1 In–O"}, "saddle": {"its_unstable_mode_moves_most": "F", "its_anions": [{"atom": "F", "its_metals_(and_how_many_O_each_has)": "Ga at 2.02 Å (4 O), Ga at 2.11 Å (4 O), In at 2.52 Å (5 O)", "Bader_charge_e": -0.81}], "atoms_within_3.5_Å_of_the_moving_F_xyz": "F 0.00 0.00 0.00; Ga -0.47 -1.81 -0.77; Ga 1.57 0.86 1.11; O 1.84 1.26 -0.73; O -1.31 -1.75 0.95; O 0.70 -1.21 -2.08; O -1.53 1.71 1.02; In -0.86 2.17 -0.93; O 0.71 0.08 2.60; Ga 2.09 -0.09 -2.02; Ga -0.49 -1.32 2.54; O -2.68 1.25 -1.41; In -3.20 0.53 0.72; O 1.16 2.48 2.04; O -1.72 -1.87 -2.30; O 0.49 -3.39 -0.30", "imaginary_wavenumber_cm⁻¹": 102}, "end": {"it_is": "a fluoride ion", "its_anions": [{"atom": "F", "its_metals_(and_how_many_O_each_has)": "Ga at 1.98 Å (4 O), In at 2.13 Å (5 O)", "Bader_charge_e": -0.81}]}, "end_over_the_start_eV": {"r²SCAN": 1.61, "HSE06": 1.54, "DD-PBE0": 1.51, "HISS": 1.48, "HSE06, relaxed": 1.53}, "barrier_eV": {"r²SCAN": 2.1, "HSE06": 2.05, "DD-PBE0": 2.04, "HISS": 2.02, "HSE06, relaxed": 2.04}, "barrier's_range_across_methods": {"eV": 0.08, "percent_of_their_mean": 4}, "zero-point_change_eV": 0.06, "rates": {"100 °C": {"prefactor_THz": 0.1, "log10_of_the_rate_per_second": {"r²SCAN": -17.3, "HSE06": -16.6, "DD-PBE0": -16.5, "HISS": -16.3, "HSE06, relaxed": -16.6}, "range_in_decades": 1.0}, "250 °C": {"prefactor_THz": 0.14, "log10_of_the_rate_per_second": {"r²SCAN": -9.1, "HSE06": -8.6, "DD-PBE0": -8.5, "HISS": -8.3, "HSE06, relaxed": -8.5}, "range_in_decades": 0.7}, "400 °C": {"prefactor_THz": 0.15, "log10_of_the_rate_per_second": {"r²SCAN": -4.5, "HSE06": -4.1, "DD-PBE0": -4.1, "HISS": -4.0, "HSE06, relaxed": -4.1}, "range_in_decades": 0.6}}}], "barriers_of_the_other_hops_that_were_found,_in_r²SCAN_at_the_lower_cutoff_eV": [2.38, 2.6, 2.81, 3.61]}], "note_on_the_runs": "A run of rough relaxations has up to four, with the time of all and the steps of the longest.", "run_times": ["rough r²SCAN relaxations of a search, in our DFT code, 5 runs (174 atoms): 339 to 1,230 s each on 4 vCPUs (AMD EPYC).", "rough r²SCAN bands, with their saddles and descents, in our DFT code, 13 runs (174 atoms): 572 to 3,716 s each on 4 vCPUs (AMD EPYC, AMD EPYC 9755, Intel Xeon).", "r²SCAN saddle search and single point, in our DFT code (174 atoms): 457 s on 8 vCPUs (Intel Xeon).", "single points in HSE06, DD-PBE0, HISS, with the search for lower states, in our DFT code, 2 runs (174 atoms): 1,208 to 1,236 s each on 16 vCPUs (Intel Xeon 6975P-C).", "HSE06 saddle search and single point, in our DFT code (174 atoms): 777 s on 16 vCPUs (AMD EPYC).", "r²SCAN relaxation and single point, in our DFT code (174 atoms): 161 s on 8 vCPUs (AMD EPYC).", "HSE06 relaxation and single point, in our DFT code (174 atoms): 573 s on 16 vCPUs (Intel Xeon).", "the whole cell's rough r²SCAN force constants, by finite differences, in our DFT code, 2 runs (174 atoms): 14,253 to 27,475 s each on 4 vCPUs (AMD EPYC, Intel Xeon)."]}